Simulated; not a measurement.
{"material": "Fm-3m YP(100) on Cmcm Ta₃N₅(001)", "family": "metals on semiconductors and insulators", "design": {"substrate": "Ta3N5", "film": "YP", "fit": 1}, "method": "One abrupt interface between two stoichiometric slabs in vacuum, at 0 K, with the film strained to the substrate. Indices are on the axes of each space group's standard setting. Each crystal was relaxed beforehand in r²SCAN+rVV10 in VASP. The learned potential PET-MAD ranked its faces and endings, and with D3 chose the arrangement, and but for magnetic metals and some other magnets set the film's thinning and inner displacements and each slab's far face, which DFT holds as they are. r²SCAN+rVV10 in our DFT code (PAW, 480 eV, dipole correction) relaxed up to 6 Å on each side of the interface, and the same atoms of each slab alone, for up to three pairs of endings. The values are those of the pair with the highest work of separation less the cost of its two cuts, which is the potential's less what the bare slabs gain in DFT. Band edges are those of the unstrained bulk crystals in HSE06, plus any spin–orbit shift from r²SCAN in VASP, lined up by the atoms' potentials in each slab's middle, and followed to the interface along any field there.", "check_against_measurements": {"summary": "The barriers were compared with published measurements on 249 pairs, whatever face was measured and with a pair's two barriers related by its measured gap, and were 0.45 eV off for electrons and 0.53 for holes (root mean square), with the largest misses on wide gaps. Their differences between two substrates under one metal beat predicting none, though for electrons only narrowly without the gaps of over 5 eV, but those between two metals on one substrate didn't: they were 0.44 eV off against 0.38, though 70% of those measured at 0.2 eV or more had the right sign. The works were compared with those of 62 pairs, mostly from liquid drops on ceramics or glass and then raised by 28% (the median by which the solid metals' calculated surface energies exceed their liquids' measured surface tensions), and were 0.76 J/m² too high on average, most of all on nitrides, SiC and diamond, and their differences were worse than predicting none (1.04 against 0.54 J/m²). The dipole is unchecked. Where two metals' barriers were calculated to differ by 0.65 eV or more, the measured difference was typically a third of that, so a ranking of metals is the calculation's, and may not hold in real contacts. The 25 electron barriers that were calculated at 0.6 eV or less, with 1.5 eV or more for holes, were 0.5 eV too low on average. About a fifth of the library was added after this comparison: most of its magnets, ordered alloys and semimetals, every crystal of over 24 atoms, and those with Pr, Nd or a noble gas. Eleven electron barriers with those metals, seven of them Cr's, were then 0.77 eV off, or 0.43 without Cr on BN, which was 2.2 eV too low. Three more were stopped unfinished.", "properties": {"electron barrier": {"bar": "missed, with an error in a change of substrate of 0.63 eV, against a bar of 0.40 and 1.31 for predicting no change", "least_change_taken_as_resolved": "0.65 eV"}, "hole barrier": {"bar": "missed, with an error in a change of substrate of 0.80 eV, against a bar of 0.40 and 1.71 for predicting no change", "least_change_taken_as_resolved": "0.8 eV"}}, "failed": {"a barrier's change between two metals on one substrate": "an error of 0.44 eV, against a bar of 0.40 and 0.38 for predicting no change", "work of separation": "an error in a change of 1.04 J/m², against a bar of 0.45 and 0.54 for predicting no change"}}, "known_limit": "Against measurements of liquid metals on crystals with a gap, this method's works of separation did worse than predicting no change. They are those of ideal, clean faces, and can be many times the measured ones, above all on diamond, SiC and nitrides. Our DFT code often warns that a k-mesh, which is shifted off Γ, lacks the crystal's symmetry. For 107 bulk crystals with that warning, the HSE06 gaps were within 0.1 eV of VASP's. Its effect on the slabs is untested.", "warnings": ["Nothing tests how far the two crystals would react in time, or whether this interface could be grown. Other faces, endings or oxygen contents can give very different values."], "caution": "Some of these results are doubtful; see the notes after them.", "substrate": {"formula": "Ta3N5", "space_group": "Cmcm", "lattice_lengths_A": [3.874, 10.24, 10.272], "face": "(001)", "cells_in_the_ending": 1, "outer_planes_before_relaxing": "TaN, N at 0.6 Å, TaN at 2.0 Å", "on_the_relaxed_bare_face": "each element's outermost atom lies at a depth of 0.0 Å for N and 0.2 Å for Ta", "hse06_gap_eV": 2.24, "r2scan_rvv10_gap_without_spin_orbit_coupling_eV": 1.58, "spin_orbit_coupling_included": true, "bare_ionisation_energy_eV": 5.39, "bare_electron_affinity_eV": 3.15}, "film": {"formula": "YP", "space_group": "Fm-3m", "lattice_lengths_A": [5.67, 5.67, 5.67], "face": "(100)", "cells_in_the_ending": 1, "outer_planes_before_relaxing": "YP, YP at 2.8 Å", "on_the_relaxed_bare_face": "each element's outermost atom lies at a depth of 0.0 Å for P and 0.1 Å for Y", "note": "The lattice lengths are the unstrained crystal's, and the bare levels the strained film's.", "bare_work_function_eV": 3.98}, "fit": "5 cells of YP(100) on 4 of Ta₃N₅(001), with [011] along [100], in 79.3 Å² and 210 atoms; the film is strained by +2.2% and −3.4% in the plane and +0.3% along its normal", "values": {"electron_barrier_eV": 0.66, "hole_barrier_eV": 1.58, "work_of_separation_J_per_m2": 1.28, "shortest_distance_across_A": 2.44, "interface_dipole_eV": 0.16}, "standard_errors": {}, "definitions": {"electron_barrier_eV": "The substrate's conduction edge less the Fermi level.", "hole_barrier_eV": "The Fermi level less the substrate's valence edge.", "work_of_separation_J_per_m2": "The energy to part the interface into two relaxed slabs, with the film still strained.", "shortest_distance_across_A": "The shortest distance between an atom of the substrate and one of the film.", "interface_dipole_eV": "How far joining raises the film's levels against the substrate's, from where a common vacuum level puts them."}, "search": ["the learned potential PET-MAD, with D3's dispersion, relaxed 32 placings, and has a work of separation of 1.27 J/m² for this one", "Ta₃N₅ ends, before relaxing and in one cell of its face, in TaN, N at 0.6 Å, TaN at 2.0 Å", "YP ends, before relaxing and in one cell of its face, in YP, YP at 2.8 Å"], "other_endings": [], "bonding": "shortest distance across 2.44 Å (Y–N, the film's atom first); contacts within 1.17 times their covalent radii and 0.7 Å of both atoms' shortest: Y–N 6.3 per nm² at 2.44–2.53 Å, P–Ta 5.0 per nm² at 2.50–2.95 Å, Y–Ta 2.5 per nm² at 3.12–3.17 Å", "structure": {"cell_A": [[3.874, 0.0, 0.0], [0.0, 20.481, 0.0], [0.0, 0.0, 51.2]], "symbols": "Ta N N Ta N N N Ta Ta N N Ta N N N Ta Ta N N Ta N N N Ta Ta N N Ta N N N Ta Ta N N Ta N N N Ta Ta N N Ta N N N Ta Ta N N Ta N N N Ta Ta N N Ta N N N Ta Ta N N Ta N N N Ta Ta N N Ta N N N Ta Ta N N Ta N N N Ta Ta N N Ta N N N Ta Ta N N Ta N N N Ta Ta N N Ta N N N Ta Ta N N Ta N N N Ta Ta N N Ta N N N Ta Ta N N Ta N N N Ta Ta N N Ta N N N Ta Ta N N Ta N N N Ta Ta N N Ta N N N Ta Y P Y P Y P Y P Y P Y P Y P Y P Y P Y P Y P Y P Y P Y P Y P Y P Y P Y P Y P Y P Y P Y P Y P Y P Y P", "substrate_atoms": 160, "positions_from_the_learned_potential_A": [[3.87, 11.7, 6.84], [1.93, 12.26, 6.58], [1.94, 15.06, 7.3], [1.94, 13.48, 8.4], [3.87, 12.75, 8.51], [1.94, 14.9, 9.91], [1.94, 12.23, 10.31], [0.0, 11.62, 10.51], [1.94, 13.99, 11.72], [0.0, 13.4, 11.86], [0.0, 10.72, 12.33], [0.0, 12.26, 13.67], [1.94, 12.93, 13.67], [0.0, 10.72, 15.02], [0.0, 13.4, 15.49], [1.94, 13.99, 15.63], [3.87, 11.61, 16.86], [1.94, 12.2, 17.0], [1.94, 14.88, 17.47], [1.94, 13.34, 18.81], [0.0, 12.67, 18.81], [1.94, 14.88, 20.15], [1.94, 12.2, 20.62], [3.87, 11.61, 20.76], [1.94, 13.99, 21.99], [0.0, 13.4, 22.13], [0.0, 10.72, 22.6], [0.0, 12.26, 23.95], [1.94, 12.93, 23.95], [0.0, 10.72, 25.29], [0.0, 13.4, 25.76], [1.94, 13.99, 25.9], [0.04, 11.59, 27.11], [2.0, 12.23, 27.32], [1.98, 14.92, 27.76], [2.13, 13.44, 29.16], [0.18, 12.79, 29.05], [1.88, 14.88, 30.62], [2.23, 12.16, 30.85], [0.27, 11.68, 30.73], [1.93, 16.82, 6.84], [3.87, 17.38, 6.58], [3.87, 20.18, 7.3], [3.87, 18.6, 8.4], [1.94, 17.87, 8.51], [0.0, 20.02, 9.91], [3.87, 17.35, 10.31], [1.94, 16.74, 10.51], [0.0, 19.11, 11.72], [1.94, 18.52, 11.86], [1.94, 15.84, 12.33], [1.94, 17.38, 13.67], [0.0, 18.05, 13.67], [1.94, 15.84, 15.02], [1.94, 18.52, 15.49], [0.0, 19.11, 15.63], [1.94, 16.73, 16.86], [0.0, 17.32, 17.0], [3.87, 20.0, 17.47], [3.87, 18.46, 18.81], [1.94, 17.79, 18.81], [3.87, 20.0, 20.15], [0.0, 17.32, 20.62], [1.94, 16.73, 20.76], [0.0, 19.11, 21.99], [1.94, 18.52, 22.13], [1.94, 15.84, 22.6], [1.94, 17.38, 23.95], [0.0, 18.05, 23.95], [1.94, 15.84, 25.29], [1.94, 18.52, 25.76], [0.0, 19.11, 25.9], [1.87, 16.74, 27.09], [3.8, 17.33, 27.27], [3.84, 20.02, 27.73], [3.67, 18.54, 29.08], [1.75, 17.86, 29.01], [0.0, 19.96, 30.5], [3.57, 17.32, 30.81], [1.65, 16.73, 30.75], [3.87, 1.46, 6.84], [1.93, 2.02, 6.58], [1.94, 4.82, 7.3], [1.94, 3.24, 8.4], [3.87, 2.51, 8.51], [1.94, 4.66, 9.91], [1.94, 1.99, 10.31], [0.0, 1.38, 10.51], [1.94, 3.75, 11.72], [0.0, 3.16, 11.86], [0.0, 0.48, 12.33], [0.0, 2.02, 13.67], [1.94, 2.69, 13.67], [0.0, 0.48, 15.02], [0.0, 3.16, 15.49], [1.94, 3.75, 15.63], [3.87, 1.37, 16.86], [1.94, 1.96, 17.0], [1.94, 4.64, 17.47], [1.94, 3.1, 18.81], [0.0, 2.43, 18.81], [1.94, 4.64, 20.15], [1.94, 1.96, 20.62], [3.87, 1.37, 20.76], [1.94, 3.75, 21.99], [0.0, 3.16, 22.13], [0.0, 0.48, 22.6], [0.0, 2.02, 23.95], [1.94, 2.69, 23.95], [0.0, 0.48, 25.29], [0.0, 3.16, 25.76], [1.94, 3.75, 25.9], [0.08, 1.4, 27.1], [2.02, 1.97, 27.27], [2.11, 4.64, 27.69], [2.12, 3.13, 29.12], [0.21, 2.35, 29.07], [1.6, 4.67, 30.15], [2.31, 2.04, 30.99], [0.3, 1.28, 30.84], [1.93, 6.58, 6.84], [3.87, 7.14, 6.58], [3.87, 9.94, 7.3], [3.87, 8.36, 8.4], [1.94, 7.63, 8.51], [0.0, 9.78, 9.91], [3.87, 7.11, 10.31], [1.94, 6.5, 10.51], [0.0, 8.87, 11.72], [1.94, 8.28, 11.86], [1.94, 5.6, 12.33], [1.94, 7.14, 13.67], [0.0, 7.81, 13.67], [1.94, 5.6, 15.02], [1.94, 8.28, 15.49], [0.0, 8.87, 15.63], [1.94, 6.49, 16.86], [0.0, 7.08, 17.0], [3.87, 9.76, 17.47], [3.87, 8.22, 18.81], [1.94, 7.55, 18.81], [3.87, 9.76, 20.15], [0.0, 7.08, 20.62], [1.94, 6.49, 20.76], [0.0, 8.87, 21.99], [1.94, 8.28, 22.13], [1.94, 5.6, 22.6], [1.94, 7.14, 23.95], [0.0, 7.81, 23.95], [1.94, 5.6, 25.29], [1.94, 8.28, 25.76], [0.0, 8.87, 25.9], [1.91, 6.5, 27.13], [3.8, 7.12, 27.32], [3.8, 9.78, 27.75], [3.64, 8.32, 29.28], [1.7, 7.59, 29.14], [0.04, 9.85, 30.48], [3.47, 6.97, 31.01], [1.52, 6.36, 30.78], [2.9, 10.77, 44.5], [0.96, 8.72, 44.62], [0.96, 8.72, 41.77], [2.9, 10.77, 41.75], [2.9, 10.77, 38.93], [0.96, 8.72, 38.93], [0.97, 8.72, 36.17], [2.87, 10.77, 36.14], [2.8, 10.58, 33.38], [1.01, 8.68, 33.44], [2.9, 6.68, 44.5], [0.96, 4.63, 44.62], [0.96, 4.63, 41.77], [2.9, 6.68, 41.75], [2.9, 6.67, 38.93], [0.96, 4.63, 38.93], [0.96, 4.65, 36.11], [2.91, 6.68, 36.21], [3.05, 6.78, 33.47], [1.0, 4.83, 33.27], [2.9, 2.58, 44.5], [0.96, 0.53, 44.62], [0.96, 0.53, 41.77], [2.9, 2.58, 41.75], [2.9, 2.58, 38.93], [0.96, 0.53, 38.93], [0.95, 0.51, 36.05], [2.88, 2.6, 36.1], [2.7, 2.77, 33.25], [0.8, 0.72, 33.3], [2.9, 18.97, 44.5], [0.96, 16.92, 44.62], [0.96, 16.92, 41.77], [2.9, 18.96, 41.75], [2.9, 18.96, 38.93], [0.96, 16.91, 38.93], [0.99, 16.92, 36.01], [2.92, 18.96, 36.03], [3.35, 18.92, 32.63], [1.38, 16.94, 33.24], [2.9, 14.87, 44.5], [0.96, 12.82, 44.62], [0.96, 12.82, 41.77], [2.9, 14.87, 41.75], [2.9, 14.87, 38.93], [0.96, 12.82, 38.93], [0.92, 12.82, 36.07], [2.88, 14.84, 35.98], [2.73, 14.5, 32.85], [0.76, 12.6, 33.26]], "relaxed_positions_A": [[3.87, 11.7, 6.84], [1.93, 12.26, 6.58], [1.94, 15.06, 7.3], [1.94, 13.48, 8.4], [3.87, 12.75, 8.51], [1.94, 14.9, 9.91], [1.94, 12.23, 10.31], [0.0, 11.62, 10.51], [1.94, 13.99, 11.72], [0.0, 13.4, 11.86], [0.0, 10.72, 12.33], [0.0, 12.26, 13.67], [1.94, 12.93, 13.67], [0.0, 10.72, 15.02], [0.0, 13.4, 15.49], [1.94, 13.99, 15.63], [3.87, 11.61, 16.86], [1.94, 12.2, 17.0], [1.94, 14.88, 17.47], [1.94, 13.34, 18.81], [0.0, 12.67, 18.81], [1.94, 14.88, 20.15], [1.94, 12.2, 20.62], [3.87, 11.61, 20.76], [1.94, 13.99, 21.99], [0.0, 13.4, 22.13], [0.0, 10.72, 22.6], [0.0, 12.26, 23.95], [1.94, 12.93, 23.95], [0.0, 10.72, 25.29], [0.0, 13.4, 25.76], [1.94, 13.99, 25.9], [0.04, 11.6, 27.11], [2.0, 12.23, 27.3], [1.97, 14.92, 27.76], [2.1, 13.47, 29.15], [0.16, 12.79, 29.04], [1.94, 14.86, 30.63], [2.2, 12.13, 30.82], [0.24, 11.65, 30.72], [1.93, 16.82, 6.84], [3.87, 17.38, 6.58], [3.87, 20.18, 7.3], [3.87, 18.6, 8.4], [1.94, 17.87, 8.51], [0.0, 20.02, 9.91], [3.87, 17.35, 10.31], [1.94, 16.74, 10.51], [0.0, 19.11, 11.72], [1.94, 18.52, 11.86], [1.94, 15.84, 12.33], [1.94, 17.38, 13.67], [0.0, 18.05, 13.67], [1.94, 15.84, 15.02], [1.94, 18.52, 15.49], [0.0, 19.11, 15.63], [1.94, 16.73, 16.86], [0.0, 17.32, 17.0], [3.87, 20.0, 17.47], [3.87, 18.46, 18.81], [1.94, 17.79, 18.81], [3.87, 20.0, 20.15], [0.0, 17.32, 20.62], [1.94, 16.73, 20.76], [0.0, 19.11, 21.99], [1.94, 18.52, 22.13], [1.94, 15.84, 22.6], [1.94, 17.38, 23.95], [0.0, 18.05, 23.95], [1.94, 15.84, 25.29], [1.94, 18.52, 25.76], [0.0, 19.11, 25.9], [1.88, 16.76, 27.09], [3.8, 17.33, 27.26], [3.85, 20.02, 27.73], [3.72, 18.55, 29.08], [1.77, 17.86, 29.02], [-0.06, 19.96, 30.51], [3.6, 17.32, 30.81], [1.7, 16.71, 30.76], [3.87, 1.46, 6.84], [1.93, 2.02, 6.58], [1.94, 4.82, 7.3], [1.94, 3.24, 8.4], [3.87, 2.51, 8.51], [1.94, 4.66, 9.91], [1.94, 1.99, 10.31], [0.0, 1.38, 10.51], [1.94, 3.75, 11.72], [0.0, 3.16, 11.86], [0.0, 0.48, 12.33], [0.0, 2.02, 13.67], [1.94, 2.69, 13.67], [0.0, 0.48, 15.02], [0.0, 3.16, 15.49], [1.94, 3.75, 15.63], [3.87, 1.37, 16.86], [1.94, 1.96, 17.0], [1.94, 4.64, 17.47], [1.94, 3.1, 18.81], [0.0, 2.43, 18.81], [1.94, 4.64, 20.15], [1.94, 1.96, 20.62], [3.87, 1.37, 20.76], [1.94, 3.75, 21.99], [0.0, 3.16, 22.13], [0.0, 0.48, 22.6], [0.0, 2.02, 23.95], [1.94, 2.69, 23.95], [0.0, 0.48, 25.29], [0.0, 3.16, 25.76], [1.94, 3.75, 25.9], [0.06, 1.4, 27.1], [2.01, 1.96, 27.26], [2.07, 4.63, 27.69], [2.08, 3.12, 29.12], [0.19, 2.34, 29.06], [1.56, 4.64, 30.18], [2.27, 2.04, 30.97], [0.25, 1.28, 30.84], [1.93, 6.58, 6.84], [3.87, 7.14, 6.58], [3.87, 9.94, 7.3], [3.87, 8.36, 8.4], [1.94, 7.63, 8.51], [0.0, 9.78, 9.91], [3.87, 7.11, 10.31], [1.94, 6.5, 10.51], [0.0, 8.87, 11.72], [1.94, 8.28, 11.86], [1.94, 5.6, 12.33], [1.94, 7.14, 13.67], [0.0, 7.81, 13.67], [1.94, 5.6, 15.02], [1.94, 8.28, 15.49], [0.0, 8.87, 15.63], [1.94, 6.49, 16.86], [0.0, 7.08, 17.0], [3.87, 9.76, 17.47], [3.87, 8.22, 18.81], [1.94, 7.55, 18.81], [3.87, 9.76, 20.15], [0.0, 7.08, 20.62], [1.94, 6.49, 20.76], [0.0, 8.87, 21.99], [1.94, 8.28, 22.13], [1.94, 5.6, 22.6], [1.94, 7.14, 23.95], [0.0, 7.81, 23.95], [1.94, 5.6, 25.29], [1.94, 8.28, 25.76], [0.0, 8.87, 25.9], [1.9, 6.5, 27.12], [3.8, 7.11, 27.31], [3.82, 9.77, 27.75], [3.65, 8.34, 29.26], [1.71, 7.59, 29.15], [0.01, 9.81, 30.52], [3.49, 6.95, 31.0], [1.53, 6.35, 30.78], [2.89, 10.77, 44.53], [0.96, 8.72, 44.65], [0.96, 8.72, 41.8], [2.89, 10.77, 41.77], [2.89, 10.76, 38.96], [0.96, 8.72, 38.96], [0.96, 8.71, 36.2], [2.87, 10.77, 36.15], [2.8, 10.55, 33.39], [1.0, 8.66, 33.44], [2.89, 6.67, 44.53], [0.96, 4.62, 44.65], [0.96, 4.62, 41.8], [2.89, 6.67, 41.77], [2.89, 6.67, 38.96], [0.96, 4.62, 38.96], [0.96, 4.64, 36.16], [2.91, 6.67, 36.22], [3.03, 6.76, 33.49], [1.0, 4.82, 33.24], [2.89, 2.57, 44.53], [0.96, 0.53, 44.65], [0.96, 0.52, 41.8], [2.89, 2.57, 41.77], [2.89, 2.57, 38.96], [0.96, 0.52, 38.96], [0.95, 0.51, 36.08], [2.89, 2.6, 36.11], [2.71, 2.76, 33.29], [0.79, 0.72, 33.29], [2.89, 18.96, 44.53], [0.96, 16.91, 44.65], [0.96, 16.91, 41.8], [2.89, 18.96, 41.77], [2.89, 18.96, 38.96], [0.96, 16.91, 38.96], [0.99, 16.92, 36.04], [2.93, 18.95, 36.01], [3.35, 18.9, 32.68], [1.41, 16.92, 33.24], [2.89, 14.86, 44.53], [0.96, 12.82, 44.65], [0.96, 12.81, 41.8], [2.89, 14.86, 41.77], [2.89, 14.86, 38.96], [0.96, 12.81, 38.96], [0.92, 12.81, 36.11], [2.87, 14.83, 35.97], [2.75, 14.5, 32.91], [0.75, 12.57, 33.24]], "largest_force_eV_per_A": 0.026}, "notes_on_the_results": {"warnings": ["YP has few states at its Fermi level, which its faces, strain or doping can therefore move, and it's calculated without spin–orbit coupling."]}, "run_times": ["structure search with the learned potential PET-MAD and D3 (210 atoms): 383 s on 16 vCPUs (AMD EPYC).", "r²SCAN+rVV10 potentials and edges of a bulk crystal in our DFT code (16 atoms): 6 s on 16 vCPUs (AMD EPYC).", "HSE06 band edges of a bulk crystal in our DFT code (16 atoms): 13 s on 16 vCPUs (AMD EPYC).", "r²SCAN+rVV10 relaxation of a slab in our DFT code, 3 runs (50 to 210 atoms): 34 to 1,597 s each on 16 vCPUs (AMD EPYC, Intel Xeon).", "r²SCAN+rVV10 single point of a slab in our DFT code, 2 runs (160 to 210 atoms): 231 to 430 s each on 60 vCPUs (Intel Xeon).", "r²SCAN+rVV10 single point of a slab in our DFT code (50 atoms): 51 s on 16 vCPUs (Intel Xeon)."]}